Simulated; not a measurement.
{"formula": "Ba6P3Br2Cl", "space_group": "P-3m1", "property": "orbital make-up of the electronic states", "method": {"name": "r²SCAN+rVV10, with Löwdin's projections of the states", "program": "our DFT code", "known_error": "In our tests on 61 crystals, our DFT code and VASP agreed within 0.05 eV on a centre and 1 point on a share nine times in ten, but another choice of orbitals often changes a share by 10 to 60% of itself, and typically moves a centre by 0.1 eV, or by 0.3 for an early metal's d and 0.7 for a metal's p."}, "notes": ["Our DFT code projects the states on free atoms' orbitals, made orthogonal by Löwdin's method, and our own script averages over energy, so counts and shares are approximate.", "A shell's centre is the mean energy of the middle 80% of its filled states, over all its element's atoms, and its marks are the means around their 10% and 90% points. Its count includes its share of the bonds, so a formally empty shell has one too.", "Energies are from the valence-band top, and states are counted down to −17 eV. A shell may have gaps between its marks, so its centre is a mean and needn't be a level. Weight in a distant band can pull a mark far out, and the centre too.", "The shares of the highest filled and the lowest empty state are means over any states that are degenerate with them. Those within 0.3 eV can differ, since a flatter band nearby can outweigh that state.", "The rest of the states lies in shells that aren't named, such as most elements' outer s, or in no orbital, as between the atoms. Most metals' empty p shells aren't projected on, so their neighbours' counts and shares take in part of that weight.", "The empty d shell of Ba is projected on for the shares, and not for the counts.", "The d shell of Ba is wide enough to take in part of the neighbours' states, so its weight in the filled states can be too high.", "These states are calculated without spin–orbit coupling, which would split Ba 5p and Br 4p.", "The remaining notes are on the crystal's structure and ground state.", "The gap in r²SCAN+rVV10 is typically 20 to 30% too narrow, by our tests."], "values": {"filled_shells": {"Ba 5p": {"electrons_per_atom": 6.0, "centre_eV": -12.74, "lower_mark_eV": -13.0, "upper_mark_eV": -12.5}, "P 3p": {"electrons_per_atom": 5.0, "centre_eV": -0.32, "lower_mark_eV": -1.0, "upper_mark_eV": -0.1}, "Br 4p": {"electrons_per_atom": 5.8, "centre_eV": -4.11, "lower_mark_eV": -4.4, "upper_mark_eV": -3.9}, "Cl 3p": {"electrons_per_atom": 5.8, "centre_eV": -4.57, "lower_mark_eV": -4.8, "upper_mark_eV": -4.5}}, "shares_within_0.3_eV_of_the_valence_band_top_percent": {"P 3p": 69, "Ba 5d": 25, "the rest": 5}, "shares_within_0.3_eV_of_the_conduction_band_bottom_percent": {"Ba 5d": 95, "P 3p": 1, "the rest": 3}, "shares_of_the_highest_filled_state_percent": {"P 3p": 72, "Ba 5d": 23, "Br 4p": 2, "Cl 3p": 1, "the rest": 3}, "shares_of_the_lowest_empty_state_percent": {"Ba 5d": 97, "the rest": 3}}, "structure": {"cell": {"a": 4.666, "c": 23.004}, "sites": [["Ba", "2c", 0, 0, 0.2661], ["Ba", "2d", "1/3", "2/3", 0.073], ["Ba", "2d", "1/3", "2/3", 0.5881], ["P", "1a", 0, 0, 0], ["P", "2d", "1/3", "2/3", 0.339], ["Br", "2d", "1/3", "2/3", 0.8305], ["Cl", "1b", 0, 0, 0.5]], "relaxed_in": "r²SCAN+rVV10", "starting_structure": "a guess, made by putting other elements into another crystal's structure, and relaxing or resizing it with learned potentials"}, "ground_state": {"method": "r²SCAN+rVV10", "program": "our DFT code", "energy_above_hull_meV_per_atom": 0, "magnetic_order": "none"}, "notes_on_the_results": {"notes": ["The highest energy at which Ba 5p holds most of the states is −12.54 eV, and the next band begins 4.80 eV above that."]}, "run_times": {"this_property": ["Our DFT code, r²SCAN+rVV10 single point with density of states, 2 runs (12 atoms, 108 k-points, 588-point k-mesh for the density of states): 25 to 35 s each on 16 vCPUs (Intel Xeon).", "Of these, the runs added for the analysis of the shells (methods run: r²SCAN+rVV10) used 9.3 vCPU-minutes.", "Of these, the runs added for the analysis of the band edges (methods run: r²SCAN+rVV10) used 6.7 vCPU-minutes.", "A calculation may also rest on runs that weren't added for it."]}}